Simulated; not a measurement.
{"material": "I4/mmm TiAl₃(001) on P-4m2 AlInP₂(100) [zincblende (110)]", "family": "metals on semiconductors and insulators", "design": {"substrate": "AlInP2", "film": "TiAl3", "fit": 1}, "method": "One abrupt interface between two stoichiometric slabs in vacuum, at 0 K, with the film strained to the substrate. Indices are on the axes of each space group's standard setting. Each crystal was relaxed beforehand in r²SCAN+rVV10 in VASP. The learned potential PET-MAD ranked its faces and endings, and with D3 chose the arrangement, and but for magnetic metals and some other magnets set the film's thinning and inner displacements and each slab's far face, which DFT holds as they are. r²SCAN+rVV10 in our DFT code (PAW, 480 eV, dipole correction) relaxed up to 6 Å on each side of the interface, and the same atoms of each slab alone, for up to three pairs of endings. The values are those of the pair with the highest work of separation less the cost of its two cuts, which is the potential's less what the bare slabs gain in DFT. Band edges are those of the unstrained bulk crystals in HSE06, plus any spin–orbit shift from r²SCAN in VASP, lined up by the atoms' potentials in each slab's middle, and followed to the interface along any field there.", "check_against_measurements": {"summary": "The barriers were compared with published measurements on 249 pairs, whatever face was measured and with a pair's two barriers related by its measured gap, and were 0.45 eV off for electrons and 0.53 for holes (root mean square), with the largest misses on wide gaps. Their differences between two substrates under one metal beat predicting none, though for electrons only narrowly without the gaps of over 5 eV, but those between two metals on one substrate didn't: they were 0.44 eV off against 0.38, though 70% of those measured at 0.2 eV or more had the right sign. The works were compared with those of 62 pairs, mostly from liquid drops on ceramics or glass and then raised by 28% (the median by which the solid metals' calculated surface energies exceed their liquids' measured surface tensions), and were 0.76 J/m² too high on average, most of all on nitrides, SiC and diamond, and their differences were worse than predicting none (1.04 against 0.54 J/m²). The dipole is unchecked. Where two metals' barriers were calculated to differ by 0.65 eV or more, the measured difference was typically a third of that, so a ranking of metals is the calculation's, and may not hold in real contacts. The 25 electron barriers that were calculated at 0.6 eV or less, with 1.5 eV or more for holes, were 0.5 eV too low on average. About a fifth of the library was added after this comparison: most of its magnets, ordered alloys and semimetals, every crystal of over 24 atoms, and those with Pr, Nd or a noble gas. Eleven electron barriers with those metals, seven of them Cr's, were then 0.77 eV off, or 0.43 without Cr on BN, which was 2.2 eV too low. Three more were stopped unfinished.", "properties": {"electron barrier": {"bar": "missed, with an error in a change of substrate of 0.63 eV, against a bar of 0.40 and 1.31 for predicting no change", "least_change_taken_as_resolved": "0.65 eV"}, "hole barrier": {"bar": "missed, with an error in a change of substrate of 0.80 eV, against a bar of 0.40 and 1.71 for predicting no change", "least_change_taken_as_resolved": "0.8 eV"}}, "failed": {"a barrier's change between two metals on one substrate": "an error of 0.44 eV, against a bar of 0.40 and 0.38 for predicting no change", "work of separation": "an error in a change of 1.04 J/m², against a bar of 0.45 and 0.54 for predicting no change"}}, "known_limit": "Against measurements of liquid metals on crystals with a gap, this method's works of separation did worse than predicting no change. They are those of ideal, clean faces, and can be many times the measured ones, above all on diamond, SiC and nitrides.", "warnings": ["Under this face, AlInP₂'s ordered cell has planes with unlike shares of In and Al, where a random alloy's are alike. So its bare levels and the values belong to this ordering and ending, and needn't be the alloy's.", "AlInP₂ is a small ordered cell, which stands for a crystal whose mixed atoms are usually disordered. Its gap and band edges may differ from a random one's by a few tenths of an eV.", "Nothing tests how far the two crystals would react in time, or whether this interface could be grown. Other faces, endings or oxygen contents can give very different values."], "substrate": {"formula": "AlInP2", "space_group": "P-4m2", "lattice_lengths_A": [4.0, 4.0, 5.688], "face": "(100)", "cells_in_the_ending": 1, "outer_planes_before_relaxing": "AlP, InP at 2.0 Å", "on_the_relaxed_bare_face": "each element's outermost atom lies at a depth of 0.0 Å for P, 0.7 Å for Al and 2.1 Å for In", "hse06_gap_eV": 2.19, "r2scan_rvv10_gap_without_spin_orbit_coupling_eV": 1.84, "spin_orbit_coupling_included": true, "bare_ionisation_energy_eV": 5.96, "bare_electron_affinity_eV": 3.77}, "film": {"formula": "TiAl3", "space_group": "I4/mmm", "lattice_lengths_A": [3.816, 3.816, 8.548], "face": "(001)", "cells_in_the_ending": 1, "outer_planes_before_relaxing": "TiAl, Al₂ at 2.1 Å", "on_the_relaxed_bare_face": "each element's outermost atom lies at a depth of 0.0 Å for Al and 0.0 Å for Ti", "note": "The lattice lengths are the unstrained crystal's, and the bare levels the strained film's.", "bare_work_function_eV": 4.26}, "fit": "3 cells of TiAl₃(001) on 2 of AlInP₂(100), with [100] along [010], in 45.5 Å² and 76 atoms; the film is strained by +4.8% and −0.6% in the plane and −0.6% along its normal", "values": {"electron_barrier_eV": 0.94, "hole_barrier_eV": 1.25, "work_of_separation_J_per_m2": 2.12, "shortest_distance_across_A": 2.53, "interface_dipole_eV": -0.45}, "standard_errors": {"work_of_separation_J_per_m2": 0.01, "interface_dipole_eV": 0.09, "shortest_distance_across_A": 0.01}, "definitions": {"electron_barrier_eV": "The substrate's conduction edge less the Fermi level.", "hole_barrier_eV": "The Fermi level less the substrate's valence edge.", "work_of_separation_J_per_m2": "The energy to part the interface into two relaxed slabs, with the film still strained.", "shortest_distance_across_A": "The shortest distance between an atom of the substrate and one of the film.", "interface_dipole_eV": "How far joining raises the film's levels against the substrate's, from where a common vacuum level puts them.", "standard_errors": "Rough allowances for tied endings, a field in a slab, charge in r²SCAN's bands or a semimetal's gap on the k-mesh. They aren't statistical, and leave out the method's own error."}, "search": ["the learned potential PET-MAD, with D3's dispersion, relaxed 32 placings of 4 pairs of endings, and has a work of separation of 2.03 J/m² for this one", "AlInP₂ ends, before relaxing and in one cell of its face, in AlP, InP at 2.0 Å", "TiAl₃ ends, before relaxing and in one cell of its face, in TiAl, Al₂ at 2.1 Å", "AlInP₂'s indices are on its ordered cell's axes, and its (100) is the (110) face of its parent zincblende"], "other_endings": ["in the same DFT with AlInP₂ ending in InP, AlP at 2.0 Å, which ranks 0.03 J/m² behind: electron barrier 0.93 eV, hole barrier 1.25 eV, dipole −0.27 eV and work of separation 2.10 J/m², with a bare ionisation energy of 5.78 eV for AlInP₂ and Ti–P nearest across (its joined cell's furthest atom, of P, moved 0.90 Å)", "in the same DFT with TiAl₃ ending in Al₂, TiAl at 2.1 Å, which ranks 0.70 J/m² behind: electron barrier 0.70 eV, hole barrier 1.48 eV, dipole −0.18 eV and work of separation 1.46 J/m², with a bare work function of 4.29 eV for TiAl₃ and Al–P nearest across (its joined cell's furthest atom, of Al, moved 0.27 Å)", "another pair of endings ties with the first, in this ranking or in the potential's alone, so its values could have come first"], "bonding": "shortest distance across 2.53 Å (Ti–P, the film's atom first); contacts within 1.17 times their covalent radii and 0.7 Å of both atoms' shortest: Ti–P 8.8 per nm² at 2.53–2.77 Å, Al–P 2.2 per nm² at 2.60 Å, Ti–Al 8.8 per nm² at 2.72–3.02 Å, Al–Al 2.2 per nm² at 2.76 Å", "structure": {"cell_A": [[4.0, 0.0, 0.0], [0.0, 11.376, 0.0], [0.0, 0.0, 44.8]], "symbols": "In P Al P In P Al P In P Al P In P Al P In P Al P In P Al P In P Al P In P Al P In P Al P In P Al P Al Al Ti Al Al Al Ti Al Al Al Ti Al Al Al Ti Al Al Al Ti Al Al Al Ti Al Al Al Ti Al Al Al Ti Al Al Al Ti Al", "substrate_atoms": 40, "positions_from_the_learned_potential_A": [[3.99, 10.95, 7.69], [1.99, 3.94, 7.11], [2.0, 2.82, 9.19], [4.0, 1.53, 9.24], [0.0, 11.36, 11.28], [2.0, 4.11, 11.24], [2.0, 2.84, 13.25], [0.0, 1.55, 13.25], [0.0, 0.0, 15.25], [2.0, 4.14, 15.25], [2.0, 2.84, 17.25], [0.0, 1.55, 17.25], [0.0, 0.0, 19.25], [2.0, 4.14, 19.25], [1.99, 2.84, 21.22], [3.98, 1.55, 21.27], [3.89, 0.08, 23.35], [2.07, 4.1, 23.2], [2.85, 2.88, 25.12], [0.97, 1.28, 25.46], [3.99, 5.27, 7.69], [1.99, 9.63, 7.11], [2.0, 8.51, 9.19], [4.0, 7.22, 9.24], [0.0, 5.67, 11.28], [2.0, 9.79, 11.24], [2.0, 8.53, 13.25], [0.0, 7.24, 13.25], [0.0, 5.69, 15.25], [2.0, 9.83, 15.25], [2.0, 8.53, 17.25], [0.0, 7.24, 17.25], [0.0, 5.69, 19.25], [2.0, 9.83, 19.25], [2.01, 8.53, 21.23], [0.02, 7.24, 21.28], [0.04, 5.69, 23.3], [1.88, 9.84, 23.19], [1.32, 8.87, 25.25], [3.36, 7.03, 25.42], [3.12, 6.97, 37.69], [1.13, 8.87, 37.69], [1.12, 6.97, 35.69], [3.12, 8.87, 35.61], [1.12, 8.87, 33.56], [3.12, 6.97, 33.54], [3.13, 8.85, 31.44], [1.13, 6.96, 31.42], [3.14, 6.95, 29.29], [1.14, 8.87, 29.33], [1.13, 10.81, 27.24], [3.19, 8.97, 27.29], [3.12, 3.18, 37.69], [1.13, 5.08, 37.69], [1.12, 3.18, 35.69], [3.12, 5.08, 35.61], [1.12, 5.08, 33.56], [3.12, 3.18, 33.54], [3.12, 5.09, 31.43], [1.12, 3.2, 31.44], [3.11, 3.22, 29.35], [1.12, 5.08, 29.24], [1.2, 6.99, 27.16], [3.12, 5.01, 27.04], [3.12, 10.77, 37.69], [1.13, 1.28, 37.69], [1.12, 10.76, 35.69], [3.12, 1.29, 35.61], [1.12, 1.28, 33.56], [3.12, 10.76, 33.54], [3.12, 1.29, 31.45], [1.12, 10.75, 31.48], [3.12, 10.74, 29.41], [1.1, 1.28, 29.38], [1.06, 3.1, 27.21], [3.1, 1.24, 27.47]], "relaxed_positions_A": [[3.99, 10.95, 7.69], [1.99, 3.94, 7.11], [2.0, 2.82, 9.19], [4.0, 1.53, 9.24], [0.0, 11.36, 11.28], [2.0, 4.11, 11.24], [2.0, 2.84, 13.25], [0.0, 1.55, 13.25], [0.0, 0.0, 15.25], [2.0, 4.14, 15.25], [2.0, 2.84, 17.25], [0.0, 1.55, 17.25], [0.0, 0.0, 19.25], [2.0, 4.14, 19.25], [2.01, 2.85, 21.23], [3.99, 1.56, 21.26], [3.84, 0.12, 23.35], [2.1, 4.09, 23.23], [2.88, 2.85, 25.13], [0.99, 1.28, 25.47], [3.99, 5.27, 7.69], [1.99, 9.63, 7.11], [2.0, 8.51, 9.19], [4.0, 7.22, 9.24], [0.0, 5.67, 11.28], [2.0, 9.79, 11.24], [2.0, 8.53, 13.25], [0.0, 7.24, 13.25], [0.0, 5.69, 15.25], [2.0, 9.83, 15.25], [2.0, 8.53, 17.25], [0.0, 7.24, 17.25], [0.0, 5.69, 19.25], [2.0, 9.83, 19.25], [2.01, 8.53, 21.24], [0.02, 7.22, 21.29], [0.06, 5.68, 23.32], [1.84, 9.89, 23.18], [1.37, 8.87, 25.23], [3.33, 7.05, 25.41], [3.12, 6.96, 37.72], [1.12, 8.85, 37.72], [1.12, 6.95, 35.72], [3.12, 8.85, 35.64], [1.12, 8.85, 33.59], [3.12, 6.95, 33.57], [3.12, 8.83, 31.46], [1.12, 6.94, 31.43], [3.13, 6.93, 29.31], [1.14, 8.86, 29.35], [1.13, 10.8, 27.26], [3.19, 8.96, 27.31], [3.12, 3.16, 37.72], [1.12, 5.06, 37.72], [1.12, 3.16, 35.72], [3.12, 5.06, 35.64], [1.12, 5.06, 33.59], [3.12, 3.16, 33.57], [3.12, 5.06, 31.46], [1.11, 3.18, 31.47], [3.1, 3.22, 29.37], [1.12, 5.06, 29.28], [1.19, 6.97, 27.16], [3.11, 5.04, 27.05], [3.12, 10.75, 37.72], [1.12, 1.27, 37.72], [1.12, 10.75, 35.72], [3.12, 1.27, 35.64], [1.12, 1.27, 33.59], [3.12, 10.74, 33.57], [3.11, 1.28, 31.48], [1.12, 10.74, 31.5], [3.12, 10.72, 29.43], [1.1, 1.27, 29.41], [1.04, 3.1, 27.22], [3.09, 1.23, 27.51]], "largest_force_eV_per_A": 0.014}, "run_times": ["structure search with the learned potential PET-MAD and D3 (76 atoms): 179 s on 16 vCPUs (AMD EPYC).", "r²SCAN+rVV10 potentials and edges of a bulk crystal in our DFT code (4 atoms): 5 s on 16 vCPUs (AMD EPYC).", "HSE06 band edges of a bulk crystal in our DFT code (4 atoms): 7 s on 16 vCPUs (AMD EPYC).", "r²SCAN+rVV10 relaxation of a slab in our DFT code, 7 runs (36 to 76 atoms): 21 to 256 s each on 16 vCPUs (AMD EPYC, Intel Xeon).", "r²SCAN+rVV10 single point of a slab in our DFT code, 7 runs (36 to 76 atoms): 21 to 157 s each on 16 vCPUs (AMD EPYC, Intel Xeon)."]}